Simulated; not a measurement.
{"formula": "FrRbI2", "space_group": "R-3m", "property": "effective masses", "method": {"name": "r²SCAN+rVV10 without spin–orbit coupling or phonons, as the bare bands' conductivity masses, averaged over each edge's carriers at 300 K", "program": "The DFT code and BoltzTraP2 26.3.1", "known_error": "In our tests against HSE06 with spin–orbit coupling, r²SCAN's mean masses were 8% off for the electrons of 12 semiconductors and 13% off for the holes of nine, which were mostly too light."}, "notes": ["A carrier's mass is the harmonic mean over directions.", "The distance to the next band is the least at one k-point, among the states within 0.1 eV of the edge.", "Spin–orbit coupling on its heavy atoms can change the masses markedly.", "The remaining notes are on the crystal's structure and ground state.", "Nearly all the compounds of Fr from which the hull is built are copies of like elements' compounds, so a missing competing phase is likelier than usual.", "The gap of a halide in r²SCAN+rVV10 is typically 25 to 35% too narrow, by our tests.", "With spin–orbit coupling a gap in r²SCAN+rVV10 is usually too narrow, so it needn't be nearer the real one than the gap without."], "structure": {"cell": {"a": 5.316, "c": 26.447}, "sites": [["Fr", "3a", 0, 0, 0], ["Rb", "3b", 0, 0, 0.5], ["I", "6c", 0, 0, 0.243]], "relaxed_in": "r²SCAN+rVV10", "starting_structure": "a guess, made by putting other elements into another crystal's structure, with its cell estimated from like compounds, by learned potentials and a fit to DFT's volumes"}, "values": {"electron_mass_mₑ": 0.34, "electron_density_of_states_mass_mₑ": 0.33, "effective_density_of_conduction_states_at_300_K_per_cm3": 4.8e+18, "conduction_bottom_at": "Γ", "distance_to_the_next_conduction_band_eV": 1.75, "hole_mass_mₑ": 2.7, "hole_masses_by_direction_mₑ": {"in the ab plane": 2.6, "along c": 2.8}, "hole_density_of_states_mass_mₑ": 5.1, "effective_density_of_valence_states_at_300_K_per_cm3": 2.8e+20, "valence_top_at": "Γ", "distance_to_the_next_valence_band_eV": 0.0}, "ground_state": {"method": "r²SCAN+rVV10", "program": "dft", "energy_above_hull_meV_per_atom": 32, "magnetic_order": "none"}, "run_times": {"this_property": ["r²SCAN+rVV10 single point with band energies, 3 runs (4 atoms, 49 k-points): from 21 s (bands at 38 k-points) to 39 s (bands at 172 k-points) on 4 vCPUs (Intel Xeon), summing to 85 s.", "r²SCAN+rVV10 single point with band energies, 3 runs (4 atoms, 49 k-points): from 16 s (bands at 320 k-points) to 23 s (bands at 249 k-points) on 16 vCPUs (Intel Xeon), summing to 59 s.", "BoltzTraP2, band interpolation and Boltzmann transport (4 atoms, 6 bands, 470 irreducible k-points): 15 s on 4 vCPUs (AMD EPYC).", "Together these used 22 vCPU-minutes."]}}